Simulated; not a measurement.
{"material": "Cc Cu₂SiS₃(010) on Pm-3m BaZrO₃(110)", "family": "junctions of semiconductors and insulators", "design": {"substrate": "BaZrO3", "film": "Cu2SiS3", "fit": 1}, "method": "One abrupt interface between two stoichiometric slabs in vacuum, at 0 K, with the film strained to the substrate. Indices are on the axes of each space group's standard setting. Each crystal was relaxed beforehand in r²SCAN+rVV10 in VASP. The learned potential PET-MAD ranked its faces and endings, and with D3 chose the arrangement, and but for magnetic metals and some other magnets set the film's thinning and inner displacements and each slab's far face, which DFT holds as they are. r²SCAN+rVV10 in our DFT code (PAW, 480 eV, dipole correction) relaxed up to 6 Å on each side of the interface, and the same atoms of each slab alone, for up to three pairs of endings. The values are those of the pair with the highest work of separation less the cost of its two cuts, which is the potential's less what the bare slabs gain in DFT. Band edges are those of the unstrained bulk crystals in HSE06, plus any spin–orbit shift from r²SCAN in VASP, lined up by the atoms' potentials in each slab's middle, and followed to the interface along any field there.", "check_against_measurements": {"summary": "The valence offsets were compared with published measurements on 103 pairs, whatever face was measured, and the conduction offsets on 40, many of them derived from measured gaps. They were 0.91 and 0.93 eV off (root mean square). Half of the valence offsets were within 0.38 eV, but 19 missed by over 1 eV, and the worst by 3.9 eV. Sorted afterwards, those with a face that is said to be made neutral by a partly filled plane, or with a warning of a field, did no better than predicting no change, and those with a gap of over 6 eV were about 1.2 eV off. The work and the dipole are unchecked. About a fifth of the library was added after this comparison: most of its magnets, ordered alloys and semimetals, every crystal of over 24 atoms, and those with Pr, Nd or a noble gas.", "properties": {"valence offset": {"bar": "missed, with a mean error in a change of 0.92 eV, against a bar of 0.35 and 1.76 for predicting no change", "least_change_taken_as_resolved": "0.95 eV"}, "conduction offset": {"bar": "missed, with a mean error in a change of 0.70 eV, against a bar of 0.35 and 1.42 for predicting no change", "least_change_taken_as_resolved": "0.95 eV"}}}, "known_limit": "Our DFT code often warns that a k-mesh, which is shifted off Γ, lacks the crystal's symmetry. For 107 bulk crystals with that warning, the HSE06 gaps were within 0.1 eV of VASP's. Its effect on the slabs is untested.", "warnings": ["Nothing tests how far the two crystals would react in time, or whether this interface could be grown. Other faces, endings or oxygen contents can give very different values."], "caution": "Some of these results are doubtful; see the notes after them.", "substrate": {"formula": "BaZrO3", "space_group": "Pm-3m", "lattice_lengths_A": [4.195, 4.195, 4.195], "face": "(110)", "cells_in_the_ending": 1, "outer_planes_before_relaxing": "O, BaZrO at 1.5 Å, O₂ at 3.0 Å (the cut goes through a plane of O₂, and leaves it partly filled, with O)", "on_the_relaxed_bare_face": "each element's outermost atom lies at a depth of 0.0 Å for O, 1.0 Å for Ba and 1.1 Å for Zr", "hse06_gap_eV": 4.68, "r2scan_rvv10_gap_without_spin_orbit_coupling_eV": 3.74, "spin_orbit_coupling_included": true, "bare_ionisation_energy_eV": 7.01, "bare_electron_affinity_eV": 2.33}, "film": {"formula": "Cu2SiS3", "space_group": "Cc", "lattice_lengths_A": [6.284, 11.067, 6.266], "face": "(010)", "cells_in_the_ending": 1, "outer_planes_before_relaxing": "CuSiS₂, Cu₂S₂ at 1.9 Å", "on_the_relaxed_bare_face": "each element's outermost atom lies at a depth of 0.0 Å for S, 0.9 Å for Cu and 0.9 Å for Si", "note": "The lattice lengths are the unstrained crystal's, and the bare levels the strained film's.", "hse06_gap_eV": 2.51, "r2scan_rvv10_gap_without_spin_orbit_coupling_eV": 1.66, "spin_orbit_coupling_included": true, "bare_ionisation_energy_eV": 6.07, "bare_electron_affinity_eV": 3.57}, "fit": "2 cells of Cu₂SiS₃(010) on 3 of BaZrO₃(110), with [101] along [1-11], in 74.7 Å² and 201 atoms; the film is strained by +1.0% and −1.1% in the plane and −0.2% along its normal", "values": {"valence_offset_eV": 2.9, "conduction_offset_eV": 0.72, "work_of_separation_J_per_m2": 1.35, "shortest_distance_across_A": 1.64, "interface_dipole_eV": 1.96, "alignment": "staggered (type II), with the lower conduction edge in BaZrO₃ and the higher valence edge in Cu₂SiS₃"}, "standard_errors": {}, "definitions": {"valence_offset_eV": "The film's valence edge less the substrate's.", "conduction_offset_eV": "The film's conduction edge less the substrate's.", "work_of_separation_J_per_m2": "The energy to part the interface into two relaxed slabs, with the film still strained.", "shortest_distance_across_A": "The shortest distance between an atom of the substrate and one of the film.", "interface_dipole_eV": "How far joining raises the film's levels against the substrate's, from where a common vacuum level puts them."}, "search": ["the learned potential PET-MAD, with D3's dispersion, relaxed 32 placings, and has a work of separation of 1.43 J/m² for this one", "BaZrO₃ ends, before relaxing and in one cell of its face, in O, BaZrO at 1.5 Å, O₂ at 3.0 Å (the cut goes through a plane of O₂, and leaves it partly filled, with O)", "Cu₂SiS₃ ends, before relaxing and in one cell of its face, in CuSiS₂, Cu₂S₂ at 1.9 Å"], "other_endings": [], "bonding": "shortest distance across 1.64 Å (Si–O, the film's atom first); contacts within 1.17 times their covalent radii and 0.7 Å of both atoms' shortest: Si–O 2.7 per nm² at 1.64–1.65 Å, S–Zr 4.0 per nm² at 2.89–3.10 Å, S–Ba 6.7 per nm² at 3.12–3.58 Å, Cu–Ba 2.7 per nm² at 3.47–3.52 Å", "structure": {"cell_A": [[4.195, 5.932, 0.0], [-8.389, 5.932, 0.0], [0.0, 0.0, 56.0]], "symbols": "O Ba Zr O O O Ba Zr O O O Ba Zr O O O Ba Zr O O O Ba Zr O O O Ba Zr O O O Ba Zr O O O Ba Zr O O O Ba Zr O O O Ba Zr O O O Ba Zr O O O Ba Zr O O O Ba Zr O O O Ba Zr O O O Ba Zr O O O Ba Zr O O O Ba Zr O O O Ba Zr O O O Ba Zr O O O Ba Zr O O O Ba Zr O O S S Si Cu S Cu Cu S Cu Si S S S S Si Cu S Cu Cu S Cu Si S S S S Si Cu S Cu Cu S Cu Si S S S S Si Cu S Cu Cu S Cu Si S S S S Si Cu S Cu Cu S Cu Si S S S S Si Cu S Cu Cu S Cu Si S S S S Si Cu S Cu Cu S Cu Si S S S S Si Cu S Cu Cu S Cu Si S S", "substrate_atoms": 105, "positions_from_the_learned_potential_A": [[-6.29, 4.79, 6.88], [-4.19, 5.99, 7.87], [-2.1, 9.12, 7.95], [-4.19, 8.73, 7.82], [-2.1, 7.27, 9.27], [-2.1, 10.19, 9.59], [-4.19, 8.91, 10.92], [-2.1, 5.97, 10.88], [-4.19, 5.91, 10.88], [-6.29, 4.45, 12.38], [-2.1, 7.42, 12.38], [-4.19, 5.93, 13.86], [-2.1, 8.9, 13.86], [-4.19, 8.9, 13.86], [-2.1, 7.42, 15.34], [-6.29, 4.45, 15.34], [-4.19, 8.9, 16.82], [-2.1, 5.93, 16.82], [-4.19, 5.93, 16.82], [-6.29, 4.45, 18.31], [-2.1, 7.42, 18.31], [-4.19, 5.93, 19.79], [-2.1, 8.9, 19.79], [-4.19, 8.9, 19.79], [-2.1, 7.42, 21.27], [-6.29, 4.45, 21.27], [-4.21, 8.9, 22.69], [-2.09, 5.94, 22.75], [-4.18, 5.89, 22.75], [-2.08, 10.28, 24.2], [-2.11, 7.3, 24.39], [-4.26, 5.92, 25.78], [-2.19, 8.92, 25.62], [-4.25, 8.72, 25.61], [-2.57, 10.48, 27.05], [2.1, 4.79, 6.88], [0.0, 0.05, 7.87], [2.1, 3.19, 7.95], [0.0, 2.8, 7.82], [-6.29, 7.27, 9.27], [2.1, 4.26, 9.59], [0.0, 2.97, 10.92], [-6.29, 5.97, 10.88], [-4.19, 11.85, 10.88], [2.1, 4.45, 12.38], [-6.29, 7.42, 12.38], [0.0, 0.0, 13.86], [2.1, 2.97, 13.86], [-0.0, 2.97, 13.86], [-6.29, 7.42, 15.34], [2.1, 4.45, 15.34], [-0.0, 2.97, 16.82], [-6.29, 5.93, 16.82], [0.0, 0.0, 16.82], [2.1, 4.45, 18.31], [-6.29, 7.42, 18.31], [0.0, 0.0, 19.79], [2.1, 2.97, 19.79], [-0.0, 2.97, 19.79], [-6.29, 7.42, 21.27], [2.1, 4.45, 21.27], [0.01, 2.97, 22.7], [-6.28, 5.97, 22.76], [-0.0, 0.02, 22.79], [2.12, 4.11, 23.81], [-6.21, 7.24, 24.36], [0.12, 0.22, 25.7], [2.11, 3.3, 25.61], [0.03, 2.98, 25.48], [2.21, 5.09, 26.23], [-2.09, 4.79, 6.88], [0.0, 5.99, 7.87], [-2.1, 3.19, 7.95], [0.0, 8.73, 7.82], [2.1, 7.27, 9.27], [-2.1, 4.26, 9.59], [-4.19, 2.97, 10.92], [2.1, 5.97, 10.88], [0.0, 5.91, 10.88], [-2.1, 4.45, 12.38], [-2.1, 1.48, 12.38], [-0.0, 5.93, 13.86], [-2.1, 2.97, 13.86], [-4.19, 2.97, 13.86], [-2.1, 1.48, 15.34], [-2.1, 4.45, 15.34], [-4.19, 2.97, 16.82], [2.1, 5.93, 16.82], [-0.0, 5.93, 16.82], [-2.1, 4.45, 18.31], [-2.1, 1.48, 18.31], [-0.0, 5.93, 19.79], [-2.1, 2.97, 19.79], [-4.19, 2.97, 19.79], [-2.1, 1.48, 21.27], [-2.1, 4.45, 21.27], [-4.2, 2.97, 22.72], [2.09, 5.92, 22.76], [-0.01, 5.93, 22.78], [-2.19, 4.44, 24.3], [2.06, 7.38, 24.33], [-0.04, 6.07, 26.04], [-2.08, 3.03, 25.65], [-0.02, 8.86, 25.76], [-1.7, 4.34, 27.29], [-1.73, 4.55, 49.12], [0.35, 7.31, 48.98], [-1.35, 6.39, 48.26], [-3.44, 3.44, 48.23], [-2.73, 7.46, 47.11], [-2.9, 9.85, 47.14], [-4.94, 6.73, 47.01], [1.44, 4.44, 46.83], [-1.76, 6.69, 45.21], [-3.77, 3.84, 45.14], [-1.75, 4.42, 45.11], [0.39, 7.54, 45.04], [1.42, 4.58, 43.36], [-2.79, 7.38, 43.27], [-4.8, 6.8, 43.26], [-0.71, 3.72, 43.22], [0.41, 7.39, 41.56], [2.43, 3.72, 41.49], [-1.76, 6.68, 41.38], [-1.69, 4.42, 41.31], [-4.9, 6.68, 39.65], [-0.61, 3.84, 39.61], [1.4, 4.42, 39.6], [-2.77, 7.54, 39.51], [-1.72, 4.58, 37.84], [0.36, 7.38, 37.75], [-1.65, 6.8, 37.74], [-3.86, 3.72, 37.7], [-2.74, 7.39, 36.04], [-2.81, 9.65, 35.97], [-4.9, 6.68, 35.85], [1.46, 4.42, 35.78], [-1.76, 6.68, 34.12], [-3.75, 3.84, 34.08], [-1.74, 4.42, 34.07], [0.38, 7.54, 33.99], [1.47, 4.54, 32.3], [-2.83, 7.42, 32.22], [-4.83, 6.81, 32.18], [-0.63, 3.66, 32.25], [0.35, 7.31, 30.57], [2.48, 3.76, 30.37], [-1.85, 6.72, 30.28], [-1.65, 4.46, 30.42], [-4.22, 6.7, 29.21], [-0.98, 3.66, 28.6], [1.13, 3.94, 28.51], [-2.43, 7.7, 28.22], [-3.82, 10.48, 49.12], [-5.94, 7.31, 48.98], [-7.64, 6.39, 48.26], [-5.54, 9.37, 48.23], [-0.63, 1.53, 47.11], [-0.81, 3.92, 47.14], [1.35, 6.73, 47.01], [-4.85, 4.44, 46.83], [0.34, 0.76, 45.21], [2.52, 3.84, 45.14], [-3.85, 10.35, 45.11], [-5.9, 7.54, 45.04], [-4.87, 4.58, 43.36], [-0.69, 1.45, 43.27], [1.49, 6.8, 43.26], [-2.81, 9.65, 43.22], [-5.88, 7.39, 41.56], [-3.86, 3.72, 41.49], [0.34, 0.75, 41.38], [-3.78, 10.35, 41.31], [1.39, 6.68, 39.65], [-2.7, 9.77, 39.61], [-4.89, 4.42, 39.6], [-0.67, 1.61, 39.51], [-3.82, 10.51, 37.84], [-5.94, 7.38, 37.75], [0.45, 0.87, 37.74], [2.44, 3.72, 37.7], [-0.64, 1.45, 36.04], [-0.72, 3.72, 35.97], [1.39, 6.68, 35.85], [-4.83, 4.42, 35.78], [0.34, 0.75, 34.12], [2.54, 3.84, 34.08], [-3.84, 10.35, 34.07], [-5.92, 7.54, 33.99], [-4.91, 4.58, 32.36], [-0.68, 1.4, 32.17], [1.49, 6.77, 32.23], [-2.88, 9.71, 32.09], [-5.93, 7.4, 30.5], [-3.72, 3.61, 30.68], [0.03, 0.74, 30.08], [-3.72, 10.39, 30.08], [1.57, 6.02, 29.18], [-2.33, 9.88, 28.55], [-4.53, 4.5, 28.79], [-1.21, 1.55, 28.21]], "relaxed_positions_A": [[-6.29, 4.79, 6.88], [-4.19, 5.99, 7.87], [-2.1, 9.12, 7.95], [-4.19, 8.73, 7.82], [-2.1, 7.27, 9.27], [-2.1, 10.19, 9.59], [-4.19, 8.91, 10.92], [-2.1, 5.97, 10.88], [-4.19, 5.91, 10.88], [-6.29, 4.45, 12.38], [-2.1, 7.42, 12.38], [-4.19, 5.93, 13.86], [-2.1, 8.9, 13.86], [-4.19, 8.9, 13.86], [-2.1, 7.42, 15.34], [-6.29, 4.45, 15.34], [-4.19, 8.9, 16.82], [-2.1, 5.93, 16.82], [-4.19, 5.93, 16.82], [-6.29, 4.45, 18.31], [-2.1, 7.42, 18.31], [-4.19, 5.93, 19.79], [-2.1, 8.9, 19.79], [-4.19, 8.9, 19.79], [-2.1, 7.42, 21.27], [-6.29, 4.45, 21.27], [-4.21, 8.89, 22.7], [-2.09, 5.95, 22.76], [-4.18, 5.91, 22.72], [-2.07, 10.28, 24.2], [-2.11, 7.29, 24.39], [-4.24, 5.93, 25.8], [-2.18, 8.94, 25.63], [-4.25, 8.73, 25.58], [-2.58, 10.47, 27.05], [2.1, 4.79, 6.88], [0.0, 0.05, 7.87], [2.1, 3.19, 7.95], [0.0, 2.8, 7.82], [-6.29, 7.27, 9.27], [2.1, 4.26, 9.59], [0.0, 2.97, 10.92], [-6.29, 5.97, 10.88], [-4.19, 11.85, 10.88], [2.1, 4.45, 12.38], [-6.29, 7.42, 12.38], [0.0, 0.0, 13.86], [2.1, 2.97, 13.86], [0.0, 2.97, 13.86], [-6.29, 7.42, 15.34], [2.1, 4.45, 15.34], [0.0, 2.97, 16.82], [-6.29, 5.93, 16.82], [0.0, 0.0, 16.82], [2.1, 4.45, 18.31], [-6.29, 7.42, 18.31], [0.0, 0.0, 19.79], [2.1, 2.97, 19.79], [0.0, 2.97, 19.79], [-6.29, 7.42, 21.27], [2.1, 4.45, 21.27], [0.0, 2.96, 22.71], [-6.28, 5.97, 22.77], [-0.0, 0.02, 22.78], [2.11, 4.1, 23.79], [-6.22, 7.24, 24.36], [0.13, 0.24, 25.73], [2.11, 3.3, 25.6], [0.03, 2.99, 25.46], [2.21, 5.11, 26.16], [-2.09, 4.79, 6.88], [0.0, 5.99, 7.87], [-2.1, 3.19, 7.95], [0.0, 8.73, 7.82], [2.1, 7.27, 9.27], [-2.1, 4.26, 9.59], [-4.19, 2.97, 10.92], [2.1, 5.97, 10.88], [0.0, 5.91, 10.88], [-2.1, 4.45, 12.38], [-2.1, 1.48, 12.38], [0.0, 5.93, 13.86], [-2.1, 2.97, 13.86], [-4.19, 2.97, 13.86], [-2.1, 1.48, 15.34], [-2.1, 4.45, 15.34], [-4.19, 2.97, 16.82], [2.1, 5.93, 16.82], [0.0, 5.93, 16.82], [-2.1, 4.45, 18.31], [-2.1, 1.48, 18.31], [0.0, 5.93, 19.79], [-2.1, 2.97, 19.79], [-4.19, 2.97, 19.79], [-2.1, 1.48, 21.27], [-2.1, 4.45, 21.27], [-4.19, 2.97, 22.74], [2.09, 5.92, 22.78], [-0.01, 5.94, 22.76], [-2.2, 4.45, 24.3], [2.06, 7.39, 24.32], [-0.04, 6.09, 26.09], [-2.08, 3.03, 25.65], [-0.02, 8.86, 25.73], [-1.71, 4.33, 27.29], [-1.74, 4.54, 49.13], [0.34, 7.31, 48.99], [-1.36, 6.38, 48.27], [-3.45, 3.43, 48.25], [-2.74, 7.45, 47.12], [-2.91, 9.84, 47.15], [-4.95, 6.73, 47.02], [1.43, 4.43, 46.84], [-1.77, 6.69, 45.22], [-3.78, 3.84, 45.16], [-1.76, 4.41, 45.12], [0.38, 7.53, 45.06], [1.41, 4.57, 43.37], [-2.8, 7.38, 43.28], [-4.81, 6.8, 43.27], [-0.72, 3.71, 43.24], [0.4, 7.38, 41.58], [2.42, 3.71, 41.5], [-1.77, 6.68, 41.39], [-1.7, 4.41, 41.32], [-4.91, 6.68, 39.66], [-0.62, 3.83, 39.62], [1.39, 4.41, 39.61], [-2.78, 7.53, 39.52], [-1.73, 4.57, 37.85], [0.35, 7.38, 37.76], [-1.66, 6.8, 37.75], [-3.87, 3.71, 37.71], [-2.75, 7.38, 36.05], [-2.82, 9.65, 35.98], [-4.91, 6.68, 35.86], [1.45, 4.41, 35.79], [-1.77, 6.68, 34.13], [-3.76, 3.83, 34.09], [-1.75, 4.41, 34.09], [0.37, 7.53, 34.0], [1.46, 4.54, 32.3], [-2.83, 7.41, 32.21], [-4.84, 6.81, 32.21], [-0.64, 3.65, 32.26], [0.35, 7.31, 30.58], [2.47, 3.74, 30.37], [-1.85, 6.71, 30.27], [-1.64, 4.46, 30.42], [-4.24, 6.66, 29.19], [-0.98, 3.65, 28.6], [1.14, 3.95, 28.48], [-2.46, 7.68, 28.22], [-3.83, 10.48, 49.13], [-5.95, 7.31, 48.99], [-7.65, 6.38, 48.27], [-5.55, 9.36, 48.25], [-0.64, 1.52, 47.12], [-0.82, 3.91, 47.15], [1.34, 6.73, 47.02], [-4.86, 4.43, 46.84], [0.33, 0.76, 45.22], [2.51, 3.84, 45.16], [-3.86, 10.34, 45.12], [-5.91, 7.53, 45.06], [-4.88, 4.57, 43.37], [-0.7, 1.44, 43.28], [1.48, 6.8, 43.27], [-2.82, 9.64, 43.24], [-5.89, 7.38, 41.58], [-3.87, 3.71, 41.5], [0.33, 0.75, 41.39], [-3.79, 10.34, 41.32], [1.38, 6.68, 39.66], [-2.71, 9.76, 39.62], [-4.9, 4.41, 39.61], [-0.68, 1.6, 39.52], [-3.83, 10.5, 37.85], [-5.95, 7.38, 37.76], [0.44, 0.87, 37.75], [2.43, 3.71, 37.71], [-0.65, 1.45, 36.05], [-0.73, 3.71, 35.98], [1.38, 6.68, 35.86], [-4.84, 4.41, 35.79], [0.33, 0.74, 34.13], [2.53, 3.83, 34.09], [-3.85, 10.34, 34.09], [-5.93, 7.53, 34.0], [-4.91, 4.56, 32.36], [-0.69, 1.4, 32.18], [1.48, 6.78, 32.25], [-2.88, 9.69, 32.1], [-5.93, 7.38, 30.5], [-3.73, 3.62, 30.67], [0.04, 0.73, 30.1], [-3.72, 10.38, 30.08], [1.58, 6.01, 29.21], [-2.34, 9.87, 28.56], [-4.53, 4.47, 28.75], [-1.21, 1.55, 28.23]], "largest_force_eV_per_A": 0.012}, "notes_on_the_results": {"warnings": ["BaZrO₃'s bare levels, and so the dipole, are those of its partly filled plane, and may be far from a real surface's. So may the line-up, where the crystals hardly bond.", "The joined cell has rearranged, moving an atom of O in BaZrO₃ by 1.2 Å, and another search could end elsewhere."]}, "run_times": ["structure search with the learned potential PET-MAD and D3 (201 atoms): 339 s on 16 vCPUs (Intel Xeon).", "r²SCAN+rVV10 potentials and edges of a bulk crystal in our DFT code, 2 runs (5 to 12 atoms): 5 to 11 s each on 16 vCPUs (AMD EPYC).", "HSE06 band edges of a bulk crystal in our DFT code, 2 runs (5 to 12 atoms): 5 to 19 s each on 16 vCPUs (AMD EPYC).", "r²SCAN+rVV10 relaxation of a slab in our DFT code, 3 runs (96 to 201 atoms): 57 to 1,200 s each on 16 vCPUs (AMD EPYC, Intel Xeon).", "r²SCAN+rVV10 single point of a slab in our DFT code, 3 runs (96 to 201 atoms): 53 to 519 s each on 16 vCPUs (AMD EPYC, Intel Xeon)."]}